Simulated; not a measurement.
{"material": "Im-3m Ra(100) on P-3m1 La₂O₃(01-11)", "family": "metals on semiconductors and insulators", "design": {"substrate": "La2O3", "film": "Ra", "fit": 1}, "method": "One abrupt interface between two stoichiometric slabs in vacuum, at 0 K, with the film strained to the substrate. Indices are on the axes of each space group's standard setting. Each crystal was relaxed beforehand in r²SCAN+rVV10 in VASP. The learned potential PET-MAD ranked its faces and endings, and with D3 chose the arrangement, and but for magnetic metals and some other magnets set the film's thinning and inner displacements and each slab's far face, which DFT holds as they are. r²SCAN+rVV10 in our DFT code (PAW, 480 eV, dipole correction) relaxed up to 6 Å on each side of the interface, and the same atoms of each slab alone, for up to three pairs of endings. The values are those of the pair with the highest work of separation less the cost of its two cuts, which is the potential's less what the bare slabs gain in DFT. Band edges are those of the unstrained bulk crystals in HSE06, plus any spin–orbit shift from r²SCAN in VASP, lined up by the atoms' potentials in each slab's middle, and followed to the interface along any field there.", "check_against_measurements": {"summary": "The barriers were compared with published measurements on 249 pairs, whatever face was measured and with a pair's two barriers related by its measured gap, and were 0.45 eV off for electrons and 0.53 for holes (root mean square), with the largest misses on wide gaps. Their differences between two substrates under one metal beat predicting none, though for electrons only narrowly without the gaps of over 5 eV, but those between two metals on one substrate didn't: they were 0.44 eV off against 0.38, though 70% of those measured at 0.2 eV or more had the right sign. The works were compared with those of 62 pairs, mostly from liquid drops on ceramics or glass and then raised by 28% (the median by which the solid metals' calculated surface energies exceed their liquids' measured surface tensions), and were 0.76 J/m² too high on average, most of all on nitrides, SiC and diamond, and their differences were worse than predicting none (1.04 against 0.54 J/m²). The dipole is unchecked. Where two metals' barriers were calculated to differ by 0.65 eV or more, the measured difference was typically a third of that, so a ranking of metals is the calculation's, and may not hold in real contacts. The 25 electron barriers that were calculated at 0.6 eV or less, with 1.5 eV or more for holes, were 0.5 eV too low on average. About a fifth of the library was added after this comparison: most of its magnets, ordered alloys and semimetals, every crystal of over 24 atoms, and those with Pr, Nd or a noble gas. Eleven electron barriers with those metals, seven of them Cr's, were then 0.77 eV off, or 0.43 without Cr on BN, which was 2.2 eV too low. Three more were stopped unfinished.", "properties": {"electron barrier": {"bar": "missed, with an error in a change of substrate of 0.63 eV, against a bar of 0.40 and 1.31 for predicting no change", "least_change_taken_as_resolved": "0.65 eV"}, "hole barrier": {"bar": "missed, with an error in a change of substrate of 0.80 eV, against a bar of 0.40 and 1.71 for predicting no change", "least_change_taken_as_resolved": "0.8 eV"}}, "failed": {"a barrier's change between two metals on one substrate": "an error of 0.44 eV, against a bar of 0.40 and 0.38 for predicting no change", "work of separation": "an error in a change of 1.04 J/m², against a bar of 0.45 and 0.54 for predicting no change"}}, "known_limit": "Against measurements of liquid metals on crystals with a gap, this method's works of separation did worse than predicting no change. They are those of ideal, clean faces, and can be many times the measured ones, above all on diamond, SiC and nitrides.", "warnings": ["Nothing tests how far the two crystals would react in time, or whether this interface could be grown. Other faces, endings or oxygen contents can give very different values."], "substrate": {"formula": "La2O3", "space_group": "P-3m1", "lattice_lengths_A": [3.924, 3.924, 6.077], "face": "(01-11)", "cells_in_the_ending": 1, "outer_planes_before_relaxing": "O, LaO at 0.8 Å, La at 1.2 Å, O at 1.9 Å", "on_the_relaxed_bare_face": "each element's outermost atom lies at a depth of 0.0 Å for O and 0.6 Å for La", "hse06_gap_eV": 5.27, "r2scan_rvv10_gap_without_spin_orbit_coupling_eV": 4.18, "spin_orbit_coupling_included": true, "bare_ionisation_energy_eV": 5.93, "bare_electron_affinity_eV": 0.65}, "film": {"formula": "Ra", "space_group": "Im-3m", "lattice_lengths_A": [5.197, 5.197, 5.197], "face": "(100)", "cells_in_the_ending": 1, "outer_planes_before_relaxing": "Ra, Ra at 2.6 Å", "note": "The lattice lengths are the unstrained crystal's, and the bare levels the strained film's.", "bare_work_function_eV": 2.33}, "fit": "3 cells of Ra(100) on 3 of La₂O₃(01-11), with [01-1] along [1-213], in 82.0 Å² and 120 atoms; the film is strained by +3.5% and −2.3% in the plane and +0.4% along its normal", "values": {"electron_barrier_eV": 0.99, "hole_barrier_eV": 4.28, "work_of_separation_J_per_m2": 0.49, "shortest_distance_across_A": 2.63, "interface_dipole_eV": 0.68}, "standard_errors": {}, "definitions": {"electron_barrier_eV": "The substrate's conduction edge less the Fermi level.", "hole_barrier_eV": "The Fermi level less the substrate's valence edge.", "work_of_separation_J_per_m2": "The energy to part the interface into two relaxed slabs, with the film still strained.", "shortest_distance_across_A": "The shortest distance between an atom of the substrate and one of the film.", "interface_dipole_eV": "How far joining raises the film's levels against the substrate's, from where a common vacuum level puts them."}, "search": ["the learned potential PET-MAD, with D3's dispersion, relaxed 32 placings, and has a work of separation of 0.56 J/m² for this one", "La₂O₃ ends, before relaxing and in one cell of its face, in O, LaO at 0.8 Å, La at 1.2 Å, O at 1.9 Å"], "other_endings": [], "bonding": "shortest distance across 2.63 Å (Ra–O, the film's atom first); contacts within 1.17 times their covalent radii and 0.7 Å of both atoms' shortest: Ra–O 3.7 per nm² at 2.63–3.30 Å", "structure": {"cell_A": [[-1.962, 6.963, 0.0], [-11.772, 0.0, 0.0], [0.0, 0.0, 46.08]], "symbols": "O La O La O O La O La O O La O La O O La O La O O La O La O O La O La O O La O La O O La O La O O La O La O O La O La O O La O La O O La O La O O La O La O O La O La O O La O La O O La O La O O La O La O O La O La O O La O La O O La O La O O La O La O Ra Ra Ra Ra Ra Ra Ra Ra Ra Ra Ra Ra Ra Ra Ra", "substrate_atoms": 105, "positions_from_the_learned_potential_A": [[-5.89, 5.97, 6.64], [-3.93, 4.84, 7.22], [-5.88, 2.83, 7.65], [-3.93, 1.05, 7.78], [-7.85, 6.9, 8.43], [-3.92, 4.35, 9.5], [-5.89, 3.18, 10.12], [-3.93, 1.31, 10.33], [-3.92, 6.43, 10.71], [-5.88, 5.31, 11.35], [-5.89, 2.65, 12.45], [-3.92, 1.53, 13.11], [-3.92, 6.63, 13.38], [-5.89, 4.78, 13.64], [-3.92, 3.65, 14.3], [-3.92, 0.99, 15.41], [-3.92, 6.83, 16.08], [-5.89, 4.98, 16.34], [-3.92, 3.12, 16.6], [-5.89, 1.99, 17.27], [-3.92, 6.3, 18.38], [-5.89, 5.17, 19.05], [-3.92, 3.32, 19.31], [-5.89, 1.46, 19.57], [-3.92, 0.34, 20.24], [-5.91, 4.62, 21.37], [-3.92, 3.52, 21.96], [-5.9, 1.64, 22.46], [-5.91, 6.74, 22.53], [-3.92, 5.61, 23.19], [-3.92, 3.07, 24.32], [-5.84, 1.9, 24.97], [-7.88, 0.11, 25.51], [-3.83, 5.14, 25.44], [-5.84, 4.04, 26.21], [-1.96, 5.97, 6.64], [-11.78, 4.84, 7.22], [-1.96, 2.83, 7.65], [-11.77, 1.05, 7.78], [-3.92, 6.9, 8.43], [-11.77, 4.35, 9.5], [-1.96, 3.18, 10.12], [-11.77, 1.31, 10.33], [-11.77, 6.43, 10.71], [-1.96, 5.31, 11.35], [-1.96, 2.65, 12.45], [-11.77, 1.53, 13.11], [-11.77, 6.63, 13.38], [-1.96, 4.78, 13.64], [-11.77, 3.65, 14.3], [-11.77, 0.99, 15.41], [-11.77, 6.83, 16.08], [-1.96, 4.98, 16.34], [-11.77, 3.12, 16.6], [-1.96, 1.99, 17.27], [-11.77, 6.3, 18.38], [-1.96, 5.17, 19.05], [-11.77, 3.32, 19.31], [-1.96, 1.46, 19.57], [-11.77, 0.34, 20.24], [-1.95, 4.63, 21.38], [-11.76, 3.51, 21.97], [-1.97, 1.68, 22.4], [-1.95, 6.76, 22.53], [-11.73, 5.63, 23.21], [-11.78, 3.02, 24.3], [-1.98, 1.85, 24.84], [-3.92, 0.15, 25.0], [-11.8, 5.11, 25.42], [-1.93, 3.88, 26.24], [-9.81, 5.97, 6.64], [-7.85, 4.84, 7.22], [-9.81, 2.83, 7.65], [-7.85, 1.05, 7.78], [-11.77, 6.9, 8.43], [-7.85, 4.35, 9.5], [-9.81, 3.18, 10.12], [-7.85, 1.31, 10.33], [-7.85, 6.43, 10.71], [-9.81, 5.31, 11.35], [-9.81, 2.65, 12.45], [-7.85, 1.53, 13.11], [-7.85, 6.63, 13.38], [-9.81, 4.78, 13.64], [-7.85, 3.65, 14.3], [-7.85, 0.99, 15.41], [-7.85, 6.83, 16.08], [-9.81, 4.98, 16.34], [-7.85, 3.12, 16.6], [-9.81, 1.99, 17.27], [-7.85, 6.3, 18.38], [-9.81, 5.17, 19.05], [-7.85, 3.32, 19.31], [-9.81, 1.46, 19.57], [-7.85, 0.34, 20.24], [-9.8, 4.65, 21.37], [-7.86, 3.5, 21.99], [-9.78, 1.68, 22.44], [-9.8, 6.78, 22.5], [-7.9, 5.6, 23.24], [-7.82, 3.0, 24.36], [-9.82, 1.94, 24.98], [-0.05, 0.03, 25.05], [-7.85, 5.1, 25.46], [-9.84, 4.03, 26.11], [-5.64, 4.69, 39.44], [-4.68, 1.2, 36.48], [-5.67, 4.67, 33.78], [-4.58, 0.98, 31.21], [-5.87, 4.13, 28.86], [-8.26, 0.05, 39.44], [-9.26, 3.52, 36.48], [-8.29, 0.03, 33.78], [-9.35, 3.42, 31.23], [-9.86, 6.8, 28.33], [-1.06, 2.37, 39.44], [-2.07, 5.84, 36.48], [-1.09, 2.35, 33.78], [-2.09, 6.13, 31.16], [-1.23, 3.03, 28.67]], "relaxed_positions_A": [[-5.89, 5.97, 6.64], [-3.93, 4.84, 7.22], [-5.88, 2.83, 7.65], [-3.93, 1.05, 7.78], [-7.85, 6.9, 8.43], [-3.92, 4.35, 9.5], [-5.89, 3.18, 10.12], [-3.93, 1.31, 10.33], [-3.92, 6.43, 10.71], [-5.88, 5.31, 11.35], [-5.89, 2.65, 12.45], [-3.92, 1.53, 13.11], [-3.92, 6.63, 13.38], [-5.89, 4.78, 13.64], [-3.92, 3.65, 14.3], [-3.92, 0.99, 15.41], [-3.92, 6.83, 16.08], [-5.89, 4.98, 16.34], [-3.92, 3.12, 16.6], [-5.89, 1.99, 17.27], [-3.92, 6.3, 18.38], [-5.89, 5.17, 19.05], [-3.92, 3.32, 19.31], [-5.89, 1.46, 19.57], [-3.92, 0.34, 20.24], [-5.9, 4.58, 21.33], [-3.93, 3.49, 22.02], [-5.89, 1.63, 22.38], [-5.91, 6.72, 22.56], [-3.93, 5.57, 23.21], [-3.91, 3.03, 24.35], [-5.83, 1.89, 25.07], [-7.86, 0.1, 25.26], [-3.81, 5.11, 25.5], [-5.83, 4.02, 26.27], [-1.96, 5.97, 6.64], [-11.78, 4.84, 7.22], [-1.96, 2.83, 7.65], [-11.77, 1.05, 7.78], [-3.92, 6.9, 8.43], [-11.77, 4.35, 9.5], [-1.96, 3.18, 10.12], [-11.77, 1.31, 10.33], [-11.77, 6.43, 10.71], [-1.96, 5.31, 11.35], [-1.96, 2.65, 12.45], [-11.77, 1.53, 13.11], [-11.77, 6.63, 13.38], [-1.96, 4.78, 13.64], [-11.77, 3.65, 14.3], [-11.77, 0.99, 15.41], [-11.77, 6.83, 16.08], [-1.96, 4.98, 16.34], [-11.77, 3.12, 16.6], [-1.96, 1.99, 17.27], [-11.77, 6.3, 18.38], [-1.96, 5.17, 19.05], [-11.77, 3.32, 19.31], [-1.96, 1.46, 19.57], [-11.77, 0.34, 20.24], [-1.95, 4.59, 21.34], [-11.76, 3.48, 22.02], [-1.98, 1.65, 22.39], [-1.95, 6.72, 22.56], [-11.75, 5.58, 23.21], [-11.79, 2.96, 24.32], [-1.99, 1.8, 24.9], [-3.97, 0.13, 24.95], [-11.79, 5.08, 25.48], [-1.93, 3.82, 26.28], [-9.81, 5.97, 6.64], [-7.85, 4.84, 7.22], [-9.81, 2.83, 7.65], [-7.85, 1.05, 7.78], [-11.77, 6.9, 8.43], [-7.85, 4.35, 9.5], [-9.81, 3.18, 10.12], [-7.85, 1.31, 10.33], [-7.85, 6.43, 10.71], [-9.81, 5.31, 11.35], [-9.81, 2.65, 12.45], [-7.85, 1.53, 13.11], [-7.85, 6.63, 13.38], [-9.81, 4.78, 13.64], [-7.85, 3.65, 14.3], [-7.85, 0.99, 15.41], [-7.85, 6.83, 16.08], [-9.81, 4.98, 16.34], [-7.85, 3.12, 16.6], [-9.81, 1.99, 17.27], [-7.85, 6.3, 18.38], [-9.81, 5.17, 19.05], [-7.85, 3.32, 19.31], [-9.81, 1.46, 19.57], [-7.85, 0.34, 20.24], [-9.81, 4.61, 21.33], [-7.85, 3.47, 22.04], [-9.77, 1.65, 22.4], [-9.8, 6.76, 22.57], [-7.88, 5.56, 23.22], [-7.79, 2.98, 24.37], [-9.8, 1.92, 25.02], [-0.05, -0.02, 24.99], [-7.84, 5.11, 25.49], [-9.82, 4.03, 26.07], [-5.66, 4.67, 39.49], [-4.7, 1.19, 36.53], [-5.68, 4.65, 33.83], [-4.66, 1.05, 31.35], [-5.77, 4.35, 28.88], [-8.27, 0.03, 39.49], [-9.28, 3.51, 36.53], [-8.3, 0.01, 33.83], [-9.35, 3.45, 31.34], [-9.99, 6.92, 28.56], [-1.08, 2.35, 39.49], [-2.08, 5.83, 36.53], [-1.11, 2.33, 33.83], [-2.08, 5.97, 31.28], [-1.3, 2.71, 28.64]], "largest_force_eV_per_A": 0.075}, "run_times": ["structure search with the learned potential PET-MAD and D3 (120 atoms): 179 s on 16 vCPUs (AMD EPYC).", "r²SCAN+rVV10 potentials and edges of a bulk crystal in our DFT code (5 atoms): 6 s on 16 vCPUs (AMD EPYC).", "HSE06 band edges of a bulk crystal in our DFT code (5 atoms): 7 s on 16 vCPUs (AMD EPYC).", "r²SCAN+rVV10 relaxation of a slab in our DFT code, 2 runs (15 to 120 atoms): 210 to 4,075 s each on 16 vCPUs (AMD EPYC, Intel Xeon).", "r²SCAN+rVV10 single point of a slab in our DFT code (120 atoms): 2,271 s on 60 vCPUs (Intel Xeon).", "r²SCAN+rVV10 relaxation of a slab in our DFT code (105 atoms): 127 s on 16 vCPUs (Intel Xeon).", "r²SCAN+rVV10 single point of a slab in our DFT code (105 atoms): 228 s on 16 vCPUs (AMD EPYC).", "r²SCAN+rVV10 single point of a slab in our DFT code (15 atoms): 104 s on 16 vCPUs (Intel Xeon)."]}